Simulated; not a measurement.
{"property": "energy of slip along a plane", "host": "SiC", "host_structure": "6H", "slip": "slip by 1/3[1 -1 0 0] on (0 0 0 1), in the glide set", "condition": "2×10²⁰ free electrons per cm³", "series": ["The slip by 1/3[1 -1 0 0] on (0 0 0 1), in the glide set in 6H-SiC, by free carriers"], "definition": "It's the generalised stacking-fault energy: the excess over the perfect crystal, for each unit of area, as the crystal above a plane slips on that below. Its highest value is the unstable fault energy, and isn't a dislocation's Peierls barrier. On the straight path the atoms and the cell relax only along the normal. No atom relaxes along the vector, and the plane keeps its smallest cell, so a lower route may exist. Where the plane has unlike gaps between its layers of atoms, the curve is for one of them, which the structure shows. The carriers have a uniform background of opposite charge in place of dopants, in the neutral crystal's lattice. The smearing weakens their binding, and a deep level can draw only on the carriers of this short cell.", "method": "r²SCAN, with plane waves and PAW, in a leaning periodic cell of 24 atoms with no vacuum, and one slip plane in its 30 Å. The learned potential PET-MAD mapped 77 shifts, up to 0.6 Å to either side of the straight path, in the unstrained neutral crystal. It found no route over 4% lower, and r²SCAN's top fell by under 2% when it was shaken and freed sideways. The plane waves faded out smoothly about a cutoff of 390 eV, with Gaussian smearing of 0.1 eV, and energies are taken to zero width. It was relaxed on 12×12×1 k-points, and its energy is on 26×26×2. The DFT code's search for lower electronic states ran on each final structure, and included magnetic ones. HSE06, PBEsol and LDA repeated the highest points and the end as single points on r²SCAN's structures, at 390, 390 and 390 eV. The structures were scaled by 1.000 for PBEsol and 0.994 for LDA, which brings the pure host to that functional's own volume. HSE06 took the coarser mesh, and its energies add r²SCAN's change from that to the finer one. There is no spin–orbit coupling, and no vibration or temperature. Neighbours are listed out to 2.30 Å, or to 1.22 times the nearest one's distance if that is more.", "known_errors": "The energy of slip hasn't been checked against measurements. Cells half as long again moved six curves' tops by 0.3% on average. A search on a wider grid, with about four times the points, found no lower unbroken path for any of 20 curves drawn at random. The effect of strain or of carriers hasn't been checked against measurements.", "geometry_r2SCAN": {"vector_in_the_printed_cells_ang": [0.0, 1.777, 0.0], "its_length_ang": 1.777, "gap_between_the_atomic_planes_ang": 0.626}, "straight_path": {"highest_energy_mJ_per_m2": {"r2SCAN": 3082, "HSE06": 3148, "PBEsol": 2957, "LDA": 3052}, "agreement": "The methods agree on the sign. They span 191, or 6% of their mean size.", "its_share_of_the_vector": 0.5, "steepest_slope_r2SCAN_GPa": 55.12, "curve_r2SCAN": {"share_of_the_vector": [0.1, 0.2, 0.3, 0.4, 0.5, 0.6, 0.7, 0.8, 0.9, 1.0], "energy_mJ_per_m2": [445, 1366, 2268, 2875, 3082, 2862, 2248, 1348, 432, -9.4], "restoring_stress_GPa": [44.04, 54.95, 44.1, 23.4, -0.4, -24.01, -44.19, -54.71, -43.72, 0.0], "expansion_along_the_normal_ang": [0.02, 0.05, 0.08, 0.11, 0.12, 0.11, 0.08, 0.04, 0.01, 0.0], "shortest_distance_across_the_plane_ang": ["C–Si 1.82", "C–Si 1.77", "C–Si 1.75", "C–Si 1.74", "C–Si 1.74", "C–Si 1.74", "C–Si 1.75", "C–Si 1.78", "C–Si 1.82", "C–Si 1.89"]}, "at_the_highest_point_r2SCAN": {"on_the_coarser_mesh_mJ_per_m2": 3087, "nearest_inequivalent_atoms": [{"element": "C", "height_ang": -2.89, "neighbours_ang": "1 Si at 1.881, 3 Si at 1.887", "bader_charge_e": -2.89}, {"element": "Si", "height_ang": -2.26, "neighbours_ang": "1 C at 1.853, 3 C at 1.887", "bader_charge_e": 2.9}, {"element": "C", "height_ang": -0.41, "neighbours_ang": "2 Si at 1.740, 1 Si at 1.853", "bader_charge_e": -2.82}, {"element": "Si", "height_ang": 0.41, "neighbours_ang": "2 C at 1.740, 1 C at 1.865", "bader_charge_e": 2.81}, {"element": "C", "height_ang": 2.27, "neighbours_ang": "1 Si at 1.865, 3 Si at 1.883", "bader_charge_e": -2.92}, {"element": "Si", "height_ang": 2.89, "neighbours_ang": "4 C at 1.883", "bader_charge_e": 2.9}], "cell_ang": [[3.079, 0.0, 0.0], [1.539, 2.666, 0.0], [0.0, 0.889, 30.33]], "atoms_ang": ["Si 3.079 1.777 0.327", "C 3.079 1.777 2.212", "Si 1.539 0.889 2.843", "C 1.539 0.889 4.726", "Si 1.539 2.666 5.363", "C 1.539 2.666 7.252", "Si 1.539 0.889 7.884", "C 1.539 0.889 9.765", "Si 3.079 1.777 10.400", "C 3.079 1.777 12.281", "Si 1.539 2.666 12.915", "C 1.539 2.666 14.768", "Si 3.079 2.666 15.579", "C 3.079 2.666 17.444", "Si 1.539 1.777 18.067", "C 1.539 1.777 19.949", "Si 3.079 0.889 20.585", "C 3.079 0.889 22.475", "Si 1.539 1.777 23.105", "C 1.539 1.777 24.989", "Si 3.079 2.666 25.619", "C 3.079 2.666 27.504", "Si 3.079 0.889 28.137", "C 3.079 0.889 30.029"]}}, "energy_at_the_straight_path's_end_mJ_per_m2": {"r2SCAN": -9.4, "HSE06": -10.3, "PBEsol": -8.6, "LDA": -8.7}, "perfect_crystal_r2SCAN": {"space_group": "P6_3mc (186)", "unstrained_cell_to_which_the_indices_refer": {"a_ang": 3.079, "b_ang": 3.079, "c_ang": 15.107, "alpha": 90.0, "beta": 90.0, "gamma": 120.0}, "bulk_modulus_at_fixed_shape_and_sites_GPa": 227, "unstrained_gap_eV": 2.4, "atoms": [{"element": "Si", "neighbours_ang": "4 C at 1.885", "bader_charge_e": 2.9}, {"element": "C", "neighbours_ang": "4 Si at 1.886", "bader_charge_e": -2.89}, {"element": "C", "neighbours_ang": "4 Si at 1.886", "bader_charge_e": -2.9}, {"element": "Si", "neighbours_ang": "3 C at 1.886, 1 C at 1.894", "bader_charge_e": 2.88}]}, "run_times": ["r²SCAN relaxation of the perfect crystal, in the DFT code (12 atoms): 18 s on 8 vCPUs (AMD EPYC).", "a search of paths of slip on the learned potential PET-MAD (24 atoms): 42 s on 16 vCPUs (AMD EPYC).", "r²SCAN single points of the perfect crystal, in the DFT code (24 atoms): 121 s on 8 vCPUs (Intel Xeon).", "r²SCAN relaxations and single points along a slip, in the DFT code, 2 runs (24 atoms): 391 to 1,458 s each on 16 vCPUs (Intel Xeon).", "HSE06 single points on r²SCAN's structures, in the DFT code (24 atoms): 182 s on 16 vCPUs (AMD EPYC).", "PBEsol search for the perfect crystal's volume, in the DFT code (12 atoms): 4 s on 8 vCPUs (AMD EPYC).", "PBEsol single points on r²SCAN's structures, in the DFT code (24 atoms): 100 s on 16 vCPUs (AMD EPYC).", "LDA search for the perfect crystal's volume, in the DFT code (12 atoms): 7 s on 8 vCPUs (AMD EPYC).", "LDA single points on r²SCAN's structures, in the DFT code (24 atoms): 106 s on 16 vCPUs (AMD EPYC)."]}